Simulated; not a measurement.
{"property": "local vibrational modes of a defect", "host": "rock-salt MgO", "formula": "MgO", "defect": "B on a site of Mg paired with B on a site of Mg", "symbol": "B_Mg–B_Mg", "charge": "-1", "space_group_of_the_host": "Fm-3m", "series": ["Local modes of B on a site of Mg paired with another defect, in rock-salt MgO", "Local modes of B_Mg–B_Mg in rock-salt MgO, by charge", "Local modes of B_Mg–B_Mg(-1) across hosts"], "method": "Every value is calculated by DFT, and not measured, in the plane-wave PAW program VASP 6.6.1, and is in the meta-GGA r²SCAN unless it's under another method's name. The cell has 78 sites, on the lattice of r²SCAN in our DFT code, with one mean-value k-point, a cutoff of 500 eV and the PAW files B_GW, Mg and O_GW_new. Its charge has a uniform background, and its forces no correction for that. Each run began with a rough one in PBEsol, from neutral atoms, whose mismatch in charge can set off a BRMIX warning there. The form and spin that it starts from were the lowest at this charge in HSE06, in a search of many sites, shapes and spins in our DFT code, on an earlier build, in which this charge is stable for some Fermi levels. That leaves out states whose carrier spreads into the host's bands. Such a search misses a lower form in about 4% of cases. r²SCAN relaxed that start, and moved each light atom (B#2 and B#1) by ±0.02 Å along three axes. The other force constants began as the perfect supercell's in r²SCAN, with guessed springs for new bonds. Those that a local mode needs were then calculated, by further moves along it, until at least 95% of it lay along calculated moves. That analysis is by our own code. To compare methods, the screened hybrid HSE06 and the GGAs PBEsol and RPBE were each set to relax the defect in that cell, and to move it there along the highest of those modes, up to three (only the highest of a degenerate set), allowing for a small change in their shape. All keep that one lattice. Each method's own would change its values. There is no dispersion term, spin–orbit coupling, temperature or zero-point expansion of the lattice.", "lab_check": "For modes of heavier atoms, r²SCAN passed a check against 45 measured lines in semiconductors, with none in an oxide. It found no mode for one. Its harmonic values of the rest were 2.0% off on average and 9% at worst, and its changes between defects in one host were 8% off, with the right sign in 269 of the 270 that were over 3%. HSE06 was about 2% off, and PBEsol and RPBE 3 to 4% too low. Over both H and heavier atoms, 45 isotope shifts were 4.6% off. Most of the measured lines were read in abstracts, reviews and tables, and no mode in a gap of the host's bands was among them.", "known_error": "In 95 defects in oxides, nitrides and other crystals with wide gaps, a cell of about twice this size changed local modes by 0.5% on average and 2.6% at most, but for one that relaxed otherwise. A 2×2×2 k-mesh changed those of about 120 defects by 0.2% on average and 3% at most. Harder PAW files at 950 eV changed 115 defects' modes by 0.5% on average and 7% at most. Moving every atom changed three defects' by at most 0.2%. A mode near a band's edge can count as local in one cell and not in another, and one can be missed if it's weakly localised, above all in a gap, or if it lies mostly on a displaced neighbour. Under 1,000 cm⁻¹ HSE06's values, which come from its forces, are now and then rough. ", "definitions": "A local mode here lies outside the perfect crystal's phonon bands (over 1% above their top, or in a gap and 2.5% clear of them), and has at least 30% of its kinetic energy on the light atoms and their neighbours. The defect's other atoms may have modes of their own, which are given apart, and only where they were calculated and lie over 2% above the bands. The point group is that of the atoms within about 3 Å of the defect, to 0.05 Å. Modes that it makes degenerate are given as one, at their mean, since the cell's shape and its k-points can split them, and can lower the point group too. Wavenumbers are harmonic unless they're called anharmonic, and are for each element's commonest isotope. Whether a mode shows in infrared absorption or Raman scattering isn't calculated. A light atom's force constants and own wavenumbers are with every other atom held, along its three principal axes, and aren't lines of a spectrum. Its quartiles are those of the wavenumbers among which its kinetic energy along that axis is shared once all atoms move. Inside the host's bands these are rough, since they rest mostly on the perfect crystal's force constants, and are no sharp lines. A small v is a vacancy.", "structure_in_r²SCAN": {"shape": "One B lies 0.78 Å from a 6-fold site of Mg, with 2 O at 1.45 to 1.51 Å, 1 B at 1.55 Å and 1 Mg at 2.38 Å. One B lies 0.77 Å from a 6-fold site of Mg, with 2 O at 1.45 to 1.51 Å, 1 B at 1.55 Å and 1 Mg at 2.38 Å. A 6-fold site of Mg is empty, 3.06 Å from the B and 3.06 Å from the B. Those two atoms are 1.55 Å apart.", "point_group": "C2v", "atoms_Å": {"B#1": "0.000 0.000 0.000", "B#2": "1.094 -1.099 0.000", "O#3": "-1.423 -0.253 0.000", "O#4": "0.837 -2.522 0.000", "O#5": "2.550 -0.685 0.000", "O#6": "0.417 1.456 0.000", "Mg#7": "2.796 -2.761 0.000", "Mg#8": "-1.659 1.708 0.000", "Mg#9": "0.555 -0.538 -4.327", "O#10": "0.551 -0.536 -2.420", "Mg#11": "0.555 -0.538 -8.285", "O#12": "0.551 -0.536 -10.192"}, "largest_force_left_eV/Å": 0.003}, "electrons_in_r²SCAN": {"net_spin_μB": 1, "moments_in_the_atoms'_spheres_μB": {"B#1": 0.2, "B#2": 0.21, "O#10": 0.08, "O#12": 0.08}, "least_gap_within_one_spin_at_the_k_point_eV": 1.77, "energies_of_other_net_spins_above_it_unrelaxed_eV": {"3 μB": 5.76}}, "top_of_the_host's_phonon_bands_in_r²SCAN": "703 cm⁻¹, from the force constants of a perfect cell of 160 sites. Those lack the long-range field of the longest longitudinal optical waves, which may lie higher, or in a gap. Without that field a gap among the optical bands can also close, and a mode in it then isn't listed.", "local_modes": [{"r²SCAN_wavenumber_cm⁻¹": 1429, "degeneracy": 1, "lies": "103% above the host's phonon bands", "motion": "It's shared by B#1 and B#2.", "shares_of_its_kinetic_energy": {"B#1": 0.47, "B#2": 0.47, "O#3": 0.02, "O#4": 0.02}, "moves_for_a_longest_of_1": {"B#1": "-0.77 0.64 0.00", "B#2": "0.64 -0.76 0.00", "O#3": "0.17 -0.02 0.00", "O#4": "-0.02 0.17 0.00", "O#5": "-0.09 0.02 0.00", "O#6": "0.02 -0.09 0.00"}, "changes_of_bonds_with_those_moves": {"B#2–O#4": -0.8, "B#2–O#5": -0.49, "B#1–B#2": 1.99, "B#2–Mg#7": -1.01, "B#1–O#3": -0.8, "B#1–O#6": -0.49, "B#1–Mg#8": -1.02}, "direction_of_B#1's_move": "5° from a ⟨110⟩ direction", "isotopes_in_r²SCAN": [{"change": "¹⁰B in place of ¹¹B at B#2 and B#1", "wavenumber_cm⁻¹": 1494, "shift_cm⁻¹": 65.8}], "by_method_cm⁻¹": {"r²SCAN": 1429, "HSE06": 1447, "PBEsol": 1399, "RPBE": 1413}, "methods'_range_as_%_of_their_mean": 3.4}, {"r²SCAN_wavenumber_cm⁻¹": 977, "degeneracy": 1, "lies": "39% above the host's phonon bands", "motion": "It's shared by B#1 and B#2.", "shares_of_its_kinetic_energy": {"B#1": 0.34, "B#2": 0.33, "O#3": 0.14, "O#4": 0.13}, "moves_for_a_longest_of_1": {"B#1": "1.00 0.01 0.00", "B#2": "0.03 -0.97 0.00", "O#3": "-0.53 -0.04 0.00", "O#4": "0.04 0.50 0.00", "O#5": "-0.09 0.10 0.00", "O#6": "-0.11 0.07 0.00", "Mg#7": "-0.07 0.00 0.00", "Mg#8": "0.00 0.08 0.00"}, "changes_of_bonds_with_those_moves": {"B#2–O#4": -1.45, "B#2–O#5": 0.18, "B#2–Mg#7": -0.76, "B#1–O#3": 1.52, "B#1–O#6": -0.25, "B#1–Mg#8": 0.74}, "direction_of_B#1's_move": "1° from a ⟨100⟩ direction", "isotopes_in_r²SCAN": [{"change": "¹⁰B in place of ¹¹B at B#2 and B#1", "wavenumber_cm⁻¹": 1009, "shift_cm⁻¹": 32.3}], "by_method_cm⁻¹": {"r²SCAN": 977, "HSE06": 1010, "PBEsol": 982, "RPBE": 974}, "methods'_range_as_%_of_their_mean": 3.6}, {"r²SCAN_wavenumber_cm⁻¹": 915, "degeneracy": 1, "lies": "30% above the host's phonon bands", "motion": "It's shared by B#1 and B#2.", "shares_of_its_kinetic_energy": {"B#2": 0.3, "B#1": 0.27, "O#4": 0.15, "O#3": 0.13, "O#5": 0.04, "O#6": 0.04}, "moves_for_a_longest_of_1": {"B#1": "0.52 0.79 0.00", "B#2": "0.81 0.58 0.00", "O#3": "-0.53 -0.13 0.00", "O#4": "-0.14 -0.57 0.00", "O#5": "-0.31 -0.06 0.00", "O#6": "-0.05 -0.30 0.00", "Mg#7": "0.05 0.06 0.00", "Mg#8": "0.07 0.04 0.00"}, "changes_of_bonds_with_those_moves": {"B#2–O#4": 1.3, "B#2–O#5": -1.26, "B#1–B#2": 0.35, "B#2–Mg#7": -0.18, "B#1–O#3": 1.2, "B#1–O#6": -1.2, "B#1–Mg#8": -0.22}, "direction_of_B#2's_move": "10° from a ⟨110⟩ direction", "isotopes_in_r²SCAN": [{"change": "¹⁰B in place of ¹¹B at B#2 and B#1", "wavenumber_cm⁻¹": 940, "shift_cm⁻¹": 25.6}], "by_method_cm⁻¹": {"r²SCAN": 915, "HSE06": 954, "PBEsol": 926, "RPBE": 918}, "methods'_range_as_%_of_their_mean": 4.3}, {"r²SCAN_wavenumber_cm⁻¹": 829, "degeneracy": 1, "lies": "18% above the host's phonon bands", "motion": "It's shared by B#1 and B#2.", "shares_of_its_kinetic_energy": {"B#1": 0.33, "B#2": 0.31, "O#5": 0.1, "O#6": 0.1, "O#3": 0.02, "O#4": 0.02}, "moves_for_a_longest_of_1": {"B#1": "-0.08 -1.00 0.00", "B#2": "0.97 0.07 0.00", "O#3": "-0.03 0.22 0.00", "O#4": "-0.21 0.06 0.00", "O#5": "-0.46 -0.02 0.00", "O#6": "0.02 0.45 0.00", "Mg#7": "0.02 0.12 0.00", "Mg#8": "-0.11 -0.03 0.00"}, "changes_of_bonds_with_those_moves": {"B#2–O#4": 0.22, "B#2–O#5": -1.4, "B#2–Mg#7": -0.71, "B#1–O#3": -0.25, "B#1–O#6": 1.42, "B#1–Mg#8": 0.72}, "direction_of_B#1's_move": "4° from a ⟨100⟩ direction", "isotopes_in_r²SCAN": [{"change": "¹⁰B in place of ¹¹B at B#2 and B#1", "wavenumber_cm⁻¹": 855, "shift_cm⁻¹": 26.4}]}, {"r²SCAN_wavenumber_cm⁻¹": 722, "degeneracy": 1, "lies": "3% above the host's phonon bands, but so near them that the longest longitudinal optical waves, which the cell lacks, may reach it", "motion": "It's mostly a motion of other atoms, with under a tenth of its kinetic energy on B#2 and B#1.", "shares_of_its_kinetic_energy": {"O#12": 0.12, "O#10": 0.11, "O#6": 0.1, "O#5": 0.09, "Mg#9": 0.07, "Mg#11": 0.07, "O#4": 0.06, "O#3": 0.06, "Mg#7": 0.02}, "moves_for_a_longest_of_1": {"B#1": "-0.34 0.04 -0.01", "B#2": "0.09 -0.33 -0.01", "O#3": "-0.69 -0.10 0.00", "O#4": "-0.08 -0.70 -0.01", "O#5": "0.84 0.31 -0.01", "O#6": "0.35 0.85 0.00", "Mg#7": "-0.35 0.14 0.00", "Mg#8": "0.18 -0.23 0.00", "Mg#9": "0.00 0.00 0.65", "O#10": "0.03 0.04 -0.97", "Mg#11": "0.01 -0.01 -0.64", "O#12": "0.03 0.04 1.00"}, "changes_of_bonds_with_those_moves": {"B#2–O#4": 0.39, "B#2–O#5": 0.9, "B#1–B#2": 0.56, "B#2–Mg#7": -0.63, "B#1–O#3": 0.36, "B#1–O#6": 0.97, "B#1–Mg#8": -0.56}}], "light_atoms_in_r²SCAN": [{"atom": "B#2", "neighbours_Å": {"O#4": 1.447, "O#5": 1.513, "B#1": 1.55, "Mg#7": 2.379}, "principal_axes": [{"axis": "-0.61 0.79 0.00", "force_constant_eV/Å²": 51.4, "own_wavenumber_cm⁻¹": 1127, "quartiles_cm⁻¹": [830, 980, 1430]}, {"axis": "0.79 0.61 0.00", "force_constant_eV/Å²": 22.9, "own_wavenumber_cm⁻¹": 752, "quartiles_cm⁻¹": [450, 830, 910]}, {"axis": "0.00 0.00 1.00", "force_constant_eV/Å²": 10.6, "own_wavenumber_cm⁻¹": 511, "quartiles_cm⁻¹": [490, 530, 560]}]}, {"atom": "B#1", "neighbours_Å": {"O#3": 1.445, "O#6": 1.515, "B#2": 1.55, "Mg#8": 2.381}, "principal_axes": [{"axis": "-0.80 0.61 0.00", "force_constant_eV/Å²": 51.5, "own_wavenumber_cm⁻¹": 1128, "quartiles_cm⁻¹": [830, 980, 1430]}, {"axis": "0.61 0.80 0.00", "force_constant_eV/Å²": 23.0, "own_wavenumber_cm⁻¹": 753, "quartiles_cm⁻¹": [450, 830, 910]}, {"axis": "0.00 0.00 1.00", "force_constant_eV/Å²": 10.7, "own_wavenumber_cm⁻¹": 514, "quartiles_cm⁻¹": [500, 530, 570]}]}], "bonds_by_method_Å": {"B#2–O#4": {"r²SCAN": 1.447, "HSE06": 1.441, "PBEsol": 1.449, "RPBE": 1.454}, "B#1–O#3": {"r²SCAN": 1.445, "HSE06": 1.439, "PBEsol": 1.448, "RPBE": 1.453}}, "host_crystal": {"primitive_cell_Å": ["2.1019 -2.1019 0.0000", "-2.1019 0.0000 -2.1019", "2.1019 2.1019 0.0000"], "supercell_matrices": {"78 sites": [[-1, 3, 1], [1, 3, 4], [4, 3, 2]]}}, "run_times": ["r²SCAN relaxation, force constants and local modes, in VASP, in the small cell (78 atoms): 5,167 s on 16 vCPUs (AMD EPYC).", "HSE06 relaxation and displacements, in VASP, in the small cell (78 atoms): 1,970 s on 32 vCPUs (AMD EPYC).", "PBEsol relaxation and displacements, in VASP, in the small cell (78 atoms): 505 s on 16 vCPUs (AMD EPYC).", "RPBE relaxation and displacements, in VASP, in the small cell (78 atoms): 553 s on 16 vCPUs (Intel Xeon).", "r²SCAN single point at another spin, in VASP, in the small cell (78 atoms): 115 s on 16 vCPUs (AMD EPYC)."]}